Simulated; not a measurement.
{"material": "I-43d Cu₁₅Si₄(110) on F-43m HoAuSn(110)", "family": "metals on semiconductors and insulators", "design": {"substrate": "HoAuSn", "film": "Cu15Si4", "fit": 1}, "method": "One abrupt interface between two stoichiometric slabs in vacuum, at 0 K, with the film strained to the substrate. Indices are on the axes of each space group's standard setting. Each crystal was relaxed beforehand in r²SCAN+rVV10 in VASP. The learned potential PET-MAD ranked its faces and endings, and with D3 chose the arrangement, and but for magnetic metals and some other magnets set the film's thinning and inner displacements and each slab's far face, which DFT holds as they are. r²SCAN+rVV10 in our DFT code (PAW, 480 eV, dipole correction) relaxed up to 6 Å on each side of the interface, and the same atoms of each slab alone, for up to three pairs of endings. The values are those of the pair with the highest work of separation less the cost of its two cuts, which is the potential's less what the bare slabs gain in DFT. Band edges are those of the unstrained bulk crystals in HSE06, plus any spin–orbit shift from r²SCAN in VASP, lined up by the atoms' potentials in each slab's middle, and followed to the interface along any field there.", "check_against_measurements": {"summary": "The barriers were compared with published measurements on 249 pairs, whatever face was measured and with a pair's two barriers related by its measured gap, and were 0.45 eV off for electrons and 0.53 for holes (root mean square), with the largest misses on wide gaps. Their differences between two substrates under one metal beat predicting none, though for electrons only narrowly without the gaps of over 5 eV, but those between two metals on one substrate didn't: they were 0.44 eV off against 0.38, though 70% of those measured at 0.2 eV or more had the right sign. The works were compared with those of 62 pairs, mostly from liquid drops on ceramics or glass and then raised by 28% (the median by which the solid metals' calculated surface energies exceed their liquids' measured surface tensions), and were 0.76 J/m² too high on average, most of all on nitrides, SiC and diamond, and their differences were worse than predicting none (1.04 against 0.54 J/m²). The dipole is unchecked. Where two metals' barriers were calculated to differ by 0.65 eV or more, the measured difference was typically a third of that, so a ranking of metals is the calculation's, and may not hold in real contacts. The 25 electron barriers that were calculated at 0.6 eV or less, with 1.5 eV or more for holes, were 0.5 eV too low on average. About a fifth of the library was added after this comparison: most of its magnets, ordered alloys and semimetals, every crystal of over 24 atoms, and those with Pr, Nd or a noble gas. Eleven electron barriers with those metals, seven of them Cr's, were then 0.77 eV off, or 0.43 without Cr on BN, which was 2.2 eV too low. Three more were stopped unfinished.", "properties": {"electron barrier": {"bar": "missed, with an error in a change of substrate of 0.63 eV, against a bar of 0.40 and 1.31 for predicting no change", "least_change_taken_as_resolved": "0.65 eV"}, "hole barrier": {"bar": "missed, with an error in a change of substrate of 0.80 eV, against a bar of 0.40 and 1.71 for predicting no change", "least_change_taken_as_resolved": "0.8 eV"}}, "failed": {"a barrier's change between two metals on one substrate": "an error of 0.44 eV, against a bar of 0.40 and 0.38 for predicting no change", "work of separation": "an error in a change of 1.04 J/m², against a bar of 0.45 and 0.54 for predicting no change"}}, "known_limit": "Against measurements of liquid metals on crystals with a gap, this method's works of separation did worse than predicting no change. They are those of ideal, clean faces, and can be many times the measured ones, above all on diamond, SiC and nitrides. Where our DFT code holds a lanthanide's 4f shell in the core, it uses pslibrary's PAW files with an added f projector. That projector was set by agreement with VASP, so a repeat in VASP isn't wholly independent.", "warnings": ["The 4f electrons of Ho are held in the core, as for a trivalent atom, by pslibrary's PAW files with an added f projector that was set by agreement with VASP.", "Only those faces of Cu₁₅Si₄ that have small cells were tried, so it may have one of lower energy.", "Nothing tests how far the two crystals would react in time, or whether this interface could be grown. Other faces, endings or oxygen contents can give very different values."], "caution": "Some of these results are doubtful; see the notes after them.", "substrate": {"formula": "HoAuSn", "space_group": "F-43m", "lattice_lengths_A": [6.638, 6.638, 6.638], "face": "(110)", "cells_in_the_ending": 1, "outer_planes_before_relaxing": "HoAuSn, HoAuSn at 2.3 Å", "on_the_relaxed_bare_face": "each element's outermost atom lies at a depth of 0.0 Å for Sn, 0.2 Å for Ho and 0.3 Å for Au", "hse06_gap_eV": 0.04, "r2scan_rvv10_gap_without_spin_orbit_coupling_eV": 0.12, "spin_orbit_coupling_included": true, "bare_ionisation_energy_eV": 3.92, "bare_electron_affinity_eV": 3.88}, "film": {"formula": "Cu15Si4", "space_group": "I-43d", "lattice_lengths_A": [9.591, 9.591, 9.591], "face": "(110)", "cells_in_the_ending": 1, "outer_planes_before_relaxing": "Cu₂, Cu₂ at 0.4 Å, Cu at 0.7 Å, Cu₃ at 1.1 Å", "on_the_relaxed_bare_face": "each element's outermost atom lies at a depth of 0.0 Å for Cu and 1.3 Å for Si", "note": "The lattice lengths are the unstrained crystal's, and the bare levels the strained film's.", "bare_work_function_eV": 4.48}, "fit": "1 cell of Cu₁₅Si₄(110) on 2 of HoAuSn(110), with [1-11] along [1-1-2], in 62.3 Å² and 136 atoms; the film is strained by −2.1% and −2.1% in the plane and +2.4% along its normal", "values": {"electron_barrier_eV": 0.17, "hole_barrier_eV": -0.13, "work_of_separation_J_per_m2": 2.86, "shortest_distance_across_A": 2.55, "interface_dipole_eV": 0.44}, "standard_errors": {"electron_barrier_eV": 0.2, "hole_barrier_eV": 0.2, "interface_dipole_eV": 0.2}, "definitions": {"electron_barrier_eV": "The substrate's conduction edge less the Fermi level.", "hole_barrier_eV": "The Fermi level less the substrate's valence edge.", "work_of_separation_J_per_m2": "The energy to part the interface into two relaxed slabs, with the film still strained.", "shortest_distance_across_A": "The shortest distance between an atom of the substrate and one of the film.", "interface_dipole_eV": "How far joining raises the film's levels against the substrate's, from where a common vacuum level puts them.", "standard_errors": "Rough allowances for tied endings, a field in a slab, charge in r²SCAN's bands or a semimetal's gap on the k-mesh. They aren't statistical, and leave out the method's own error."}, "search": ["the learned potential PET-MAD, with D3's dispersion, relaxed 48 placings of 3 pairs of endings, and has a work of separation of 2.94 J/m² for this one", "HoAuSn ends, before relaxing and in one cell of its face, in HoAuSn, HoAuSn at 2.3 Å", "Cu₁₅Si₄ ends, before relaxing and in one cell of its face, in Cu₂, Cu₂ at 0.4 Å, Cu at 0.7 Å, Cu₃ at 1.1 Å", "the potential has no spin, and was given Y in place of Ho"], "other_endings": ["in the same DFT with Cu₁₅Si₄ ending in Cu₃, Cu₂Si at 0.5 Å, Si₂ at 1.0 Å, Cu₂Si at 1.5 Å, which ranks 0.49 J/m² behind: electron barrier 0.11 eV, hole barrier −0.07 eV, dipole +0.63 eV and work of separation 2.37 J/m², with a bare work function of 4.62 eV for Cu₁₅Si₄ and Cu–Au nearest across (its joined cell's furthest atom, of Cu, moved 1.23 Å; less sure, for charge in r²SCAN's own bands, a negative barrier, states deep in a bare slab's gap and a rearranged joined cell)", "in the same DFT with Cu₁₅Si₄ ending in Cu, Cu₃ at 0.5 Å, Cu₂Si at 0.9 Å, Si₂ at 1.4 Å (the cut goes through a plane of Cu₂, and leaves it partly filled, with Cu), which ranks 0.54 J/m² behind: electron barrier 0.10 eV, hole barrier −0.06 eV, dipole +0.56 eV and work of separation 2.36 J/m², with a bare work function of 4.53 eV for Cu₁₅Si₄ and Cu–Sn nearest across (its joined cell's furthest atom, of Cu, moved 0.51 Å; less sure, for charge in r²SCAN's own bands, a negative barrier and states deep in a bare slab's gap)"], "bonding": "shortest distance across 2.55 Å (Cu–Au, the film's atom first); contacts within 1.17 times their covalent radii and 0.7 Å of both atoms' shortest: Cu–Au 12.8 per nm² at 2.55–3.07 Å, Cu–Sn 16.0 per nm² at 2.65–3.16 Å, Cu–Ho 20.9 per nm² at 2.85–3.42 Å, Si–Ho 3.2 per nm² at 2.91–3.18 Å", "structure": {"cell_A": [[4.694, 6.638, 0.0], [-4.694, 6.638, 0.0], [0.0, 0.0, 50.4]], "symbols": "Ho Au Sn Ho Au Sn Ho Au Sn Ho Au Sn Ho Au Sn Ho Au Sn Ho Au Sn Ho Au Sn Ho Au Sn Ho Au Sn Ho Au Sn Ho Au Sn Ho Au Sn Ho Au Sn Ho Au Sn Ho Au Sn Ho Au Sn Ho Au Sn Ho Au Sn Ho Au Sn Cu Cu Cu Si Cu Cu Si Si Cu Cu Si Cu Cu Cu Cu Cu Cu Cu Cu Cu Cu Cu Si Cu Cu Si Si Cu Cu Si Cu Cu Cu Cu Cu Cu Cu Cu Cu Cu Cu Si Cu Cu Si Si Cu Cu Si Cu Cu Cu Cu Cu Cu Cu Cu Cu Cu Cu Si Cu Cu Si Si Cu Cu Si Cu Cu Cu Cu Cu Cu Cu Cu", "substrate_atoms": 60, "positions_from_the_learned_potential_A": [[2.34, 3.34, 7.47], [-0.0, 1.53, 7.44], [-2.35, 6.6, 7.26], [0.0, 0.02, 9.79], [2.35, 5.0, 9.82], [-0.0, 3.35, 9.79], [-2.35, 9.96, 12.18], [0.0, 1.66, 12.18], [-2.35, 6.64, 12.18], [0.0, 0.0, 14.53], [2.35, 4.98, 14.53], [-0.0, 3.32, 14.53], [2.35, 3.32, 16.87], [-0.0, 1.66, 16.87], [-2.35, 6.64, 16.87], [-0.0, 0.0, 19.22], [2.35, 4.98, 19.22], [-0.0, 3.32, 19.22], [-2.35, 9.96, 21.57], [-0.0, 1.66, 21.57], [-2.35, 6.64, 21.57], [-0.0, 0.0, 23.91], [2.35, 4.98, 23.91], [0.0, 3.32, 23.91], [-2.35, 9.94, 26.28], [-0.01, 1.64, 26.26], [-2.34, 6.66, 26.28], [0.03, 0.2, 28.8], [2.31, 5.13, 28.48], [-0.08, 3.36, 28.67], [-2.35, 3.34, 7.47], [-0.0, 8.17, 7.44], [2.35, 6.6, 7.26], [0.0, 6.66, 9.79], [-2.35, 5.0, 9.82], [-0.0, 9.98, 9.79], [2.35, 9.96, 12.18], [0.0, 8.3, 12.18], [2.35, 6.64, 12.18], [0.0, 6.64, 14.53], [-2.35, 4.98, 14.53], [-0.0, 9.96, 14.53], [-2.35, 3.32, 16.87], [0.0, 8.3, 16.87], [2.35, 6.64, 16.87], [-0.0, 6.64, 19.22], [-2.35, 4.98, 19.22], [0.0, 9.96, 19.22], [2.35, 9.96, 21.57], [0.0, 8.3, 21.57], [2.35, 6.64, 21.57], [-0.0, 6.64, 23.91], [-2.35, 4.98, 23.91], [0.0, 9.96, 23.91], [-2.35, 3.34, 26.3], [0.01, 8.27, 26.26], [2.34, 6.66, 26.26], [-0.04, 6.83, 28.85], [-2.3, 5.12, 28.58], [0.03, 10.02, 28.61], [-1.78, 9.75, 43.14], [-0.02, 5.94, 43.14], [3.36, 5.55, 43.04], [-0.37, 3.6, 42.95], [-0.82, 1.3, 42.86], [0.23, 8.35, 42.74], [-1.93, 7.41, 42.45], [0.37, 10.74, 42.45], [-2.07, 5.06, 42.12], [1.47, 4.61, 41.74], [1.87, 6.93, 41.86], [1.09, 2.22, 41.64], [2.24, 9.37, 41.77], [-3.98, 6.4, 41.6], [-1.03, 9.34, 40.88], [-0.41, 6.5, 40.79], [3.53, 5.21, 40.56], [-0.46, 3.77, 40.48], [3.6, 7.76, 40.36], [0.89, 10.7, 40.08], [-2.43, 7.66, 39.86], [1.05, 8.23, 39.85], [1.9, 3.54, 39.53], [1.53, 5.9, 39.42], [-1.97, 5.38, 39.25], [-4.29, 6.27, 39.03], [-1.97, 2.95, 38.9], [0.35, 2.03, 38.58], [-0.85, 9.16, 38.43], [-0.42, 6.86, 38.32], [3.39, 4.88, 38.07], [-0.01, 4.37, 38.11], [3.15, 7.34, 37.93], [1.27, 11.01, 37.61], [-2.73, 7.17, 37.44], [1.13, 8.51, 37.24], [1.96, 3.2, 37.05], [1.27, 6.01, 36.88], [-1.55, 3.04, 36.56], [-0.03, 12.64, 36.36], [-1.32, 5.5, 36.35], [-0.43, 10.17, 36.13], [-0.85, 7.84, 36.0], [0.35, 1.7, 35.87], [2.68, 7.46, 35.57], [0.4, 4.1, 35.46], [2.69, 5.0, 35.23], [1.47, 11.12, 35.04], [-2.75, 6.84, 34.97], [0.95, 8.82, 34.57], [-2.3, 9.37, 34.61], [0.83, 6.36, 34.4], [-1.16, 2.62, 34.15], [4.2, 6.53, 34.06], [-1.17, 5.16, 33.87], [-0.33, 10.51, 33.24], [-1.08, 7.7, 33.33], [0.62, 3.88, 33.05], [2.25, 7.78, 32.74], [1.01, 1.45, 33.08], [1.98, 10.08, 32.58], [-3.19, 5.74, 32.89], [2.48, 5.36, 32.73], [0.3, 6.37, 31.97], [-2.17, 9.48, 32.03], [0.09, 8.77, 31.27], [-0.36, 2.28, 31.19], [4.37, 6.59, 31.69], [-1.23, 4.74, 31.21], [-1.16, 11.16, 30.72], [-2.16, 7.12, 31.04], [1.11, 4.48, 30.74], [2.28, 6.84, 30.55], [-2.33, 9.15, 29.66], [2.22, 9.26, 30.01], [1.13, 11.43, 30.76]], "relaxed_positions_A": [[2.34, 3.34, 7.47], [-0.0, 1.53, 7.44], [-2.35, 6.6, 7.26], [0.0, 0.02, 9.79], [2.35, 5.0, 9.82], [-0.0, 3.35, 9.79], [-2.35, 9.96, 12.18], [0.0, 1.66, 12.18], [-2.35, 6.64, 12.18], [0.0, 0.0, 14.53], [2.35, 4.98, 14.53], [0.0, 3.32, 14.53], [2.35, 3.32, 16.87], [0.0, 1.66, 16.87], [-2.35, 6.64, 16.87], [0.0, 0.0, 19.22], [2.35, 4.98, 19.22], [0.0, 3.32, 19.22], [-2.35, 9.96, 21.57], [0.0, 1.66, 21.57], [-2.35, 6.64, 21.57], [0.0, 0.0, 23.91], [2.35, 4.98, 23.91], [0.0, 3.32, 23.91], [-2.34, 9.94, 26.25], [-0.01, 1.65, 26.23], [-2.35, 6.67, 26.25], [0.02, 0.18, 28.76], [2.32, 5.12, 28.43], [-0.09, 3.38, 28.57], [-2.35, 3.34, 7.47], [-0.0, 8.17, 7.44], [2.35, 6.6, 7.26], [0.0, 6.66, 9.79], [-2.35, 5.0, 9.82], [-0.0, 9.98, 9.79], [2.35, 9.96, 12.18], [0.0, 8.3, 12.18], [2.35, 6.64, 12.18], [0.0, 6.64, 14.53], [-2.35, 4.98, 14.53], [0.0, 9.96, 14.53], [-2.35, 3.32, 16.87], [0.0, 8.3, 16.87], [2.35, 6.64, 16.87], [0.0, 6.64, 19.22], [-2.35, 4.98, 19.22], [0.0, 9.96, 19.22], [2.35, 9.96, 21.57], [0.0, 8.3, 21.57], [2.35, 6.64, 21.57], [0.0, 6.64, 23.91], [-2.35, 4.98, 23.91], [0.0, 9.96, 23.91], [-2.35, 3.35, 26.29], [0.01, 8.28, 26.23], [2.35, 6.67, 26.22], [-0.03, 6.83, 28.8], [-2.3, 5.15, 28.55], [0.06, 9.99, 28.59], [-1.79, 9.74, 43.12], [-0.03, 5.93, 43.13], [3.35, 5.54, 43.02], [-0.38, 3.59, 42.93], [-0.84, 1.28, 42.84], [0.21, 8.33, 42.73], [-1.94, 7.4, 42.44], [0.36, 10.72, 42.44], [-2.08, 5.05, 42.11], [1.45, 4.6, 41.72], [1.86, 6.92, 41.85], [1.08, 2.21, 41.63], [2.23, 9.35, 41.76], [-3.99, 6.39, 41.58], [-1.05, 9.33, 40.87], [-0.42, 6.49, 40.77], [3.51, 5.2, 40.55], [-0.47, 3.76, 40.46], [3.59, 7.74, 40.34], [0.88, 10.69, 40.06], [-2.45, 7.65, 39.85], [1.04, 8.22, 39.84], [1.88, 3.53, 39.52], [1.51, 5.88, 39.41], [-1.99, 5.37, 39.24], [-4.31, 6.26, 39.01], [-1.98, 2.93, 38.88], [0.34, 2.02, 38.57], [-0.86, 9.15, 38.42], [-0.43, 6.85, 38.31], [3.38, 4.87, 38.06], [-0.03, 4.36, 38.09], [3.14, 7.33, 37.91], [1.26, 11.0, 37.59], [-2.74, 7.16, 37.42], [1.12, 8.5, 37.23], [1.95, 3.19, 37.03], [1.25, 6.0, 36.86], [-1.57, 3.03, 36.54], [-0.04, 12.63, 36.35], [-1.33, 5.49, 36.34], [-0.44, 10.16, 36.11], [-0.86, 7.83, 35.99], [0.33, 1.68, 35.86], [2.66, 7.44, 35.55], [0.39, 4.08, 35.41], [2.68, 4.98, 35.19], [1.43, 11.12, 35.01], [-2.75, 6.84, 34.94], [0.94, 8.81, 34.53], [-2.32, 9.36, 34.57], [0.82, 6.36, 34.37], [-1.17, 2.59, 34.13], [4.18, 6.52, 34.02], [-1.18, 5.15, 33.85], [-0.33, 10.5, 33.18], [-1.09, 7.69, 33.27], [0.57, 3.85, 32.96], [2.26, 7.77, 32.67], [0.99, 1.44, 33.02], [1.97, 10.06, 32.56], [-3.19, 5.73, 32.85], [2.46, 5.34, 32.68], [0.29, 6.35, 31.93], [-2.2, 9.48, 31.97], [0.08, 8.74, 31.21], [-0.11, 2.22, 30.98], [4.37, 6.57, 31.65], [-1.24, 4.72, 31.19], [-1.17, 11.15, 30.66], [-2.22, 7.1, 30.93], [1.11, 4.5, 30.66], [2.26, 6.82, 30.49], [-2.35, 9.15, 29.58], [2.28, 9.25, 30.07], [1.12, 11.41, 30.73]], "largest_force_eV_per_A": 0.064}, "notes_on_the_results": {"warnings": ["Alone, the slab of HoAuSn has states deep in its gap, as a face that isn't fully reconstructed does. Its bare levels, the dipole and the work may therefore be far from a real surface's, and so may the line-up where the crystals hardly bond.", "r²SCAN all but closes HoAuSn's gap, so its edges are less sure.", "The Fermi level has reached r²SCAN's own conduction band, whose carriers hold it back, so the barriers are less sure. The edges are read just behind the relaxed atoms.", "A negative barrier's size isn't reliable, since the edges were corrected after the charge had settled, and the k-mesh misses the band's extremum. It means that there is little or no barrier, and that the other is about the gap.", "The joined cell has rearranged, moving an atom of Cu in Cu₁₅Si₄ by 1.6 Å, and another search could end elsewhere."]}, "run_times": ["structure search with the learned potential PET-MAD and D3 (136 atoms): 466 s on 16 vCPUs (AMD EPYC).", "r²SCAN+rVV10 potentials and edges of a bulk crystal in our DFT code (3 atoms): 5 s on 16 vCPUs (AMD EPYC).", "HSE06 band edges of a bulk crystal in our DFT code (3 atoms): 20 s on 16 vCPUs (AMD EPYC).", "r²SCAN+rVV10 relaxation of a slab in our DFT code, 7 runs (60 to 136 atoms): 117 to 959 s each on 16 vCPUs (Intel Xeon).", "r²SCAN+rVV10 single point of a slab in our DFT code, 7 runs (60 to 136 atoms): 103 to 1,242 s each on 16 vCPUs (Intel Xeon)."]}